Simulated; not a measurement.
{"formula": "Mg2Ni3Rh", "space_group": "P6_3/mmc", "property": "Bader charges", "method": {"name": "r²SCAN, with Bader's analysis of the density", "program": "our DFT code", "known_error": "In our tests on over 100 crystals, our DFT code's and VASP's mean charges of an element differed by 0.01 e in the median, and by about 0.3 e at most, in perchlorates, where our DFT code's match a calculation with all the electrons."}, "notes": ["A Bader charge is not an oxidation state: in a salt it's usually smaller, and in an alloy it also counts how the atoms share the space.", "Our own script averages the atoms' charges, and gives any maximum of the density on a bond between two like atoms of a non-metal or metalloid to those atoms.", "Electrons between the atoms, as in an electride, count as an atom's unless the density has a maximum there."], "caution": "The crystal's structure or ground state is in some doubt; see the notes after the results.", "structure": {"cell": {"a": 4.785, "c": 8.16}, "sites": [["Mg", "4f", "1/3", "2/3", 0.0647], ["Ni", "6h", 0.8285, 0.657, 0.25], ["Rh", "2a", 0, 0, 0]], "relaxed_in": "r²SCAN", "starting_structure": "a guess, made by putting other elements into another crystal's structure, and relaxing or resizing it with learned potentials"}, "values": {"mean_charges_e": {"Mg": 1.6, "Ni": -0.62, "Rh": -1.34}, "mean_basin_volumes_Å3": {"Mg": 5.6, "Ni": 15.7, "Rh": 22.4}}, "ground_state": {"method": "r²SCAN", "program": "our DFT code", "energy_above_hull_meV_per_atom": 0, "magnetic_order": "ferromagnetic"}, "notes_on_the_results": {"notes": ["The remaining notes are on the crystal's structure and ground state.", "Learned potentials relaxed some other structures of this formula and put them higher, and DFT didn't calculate them, so one may still be lower.", "DFT often gives a metal weak moments that the real one lacks, so this one's may not be real."]}, "run_times": {"this_property": ["Our DFT code, r²SCAN single point with Bader charges (12 atoms, 726 k-points, spin-polarised): 46 s on 16 vCPUs (Intel Xeon)."]}}